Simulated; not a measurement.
{"film": "amorphous In–Ga oxide (In:Ga = 1:1)", "defect": "one added F", "series": "Added F atoms in amorphous In–Ga oxide (In:Ga = 1:1), from site to site", "method": "Plane-wave PAW DFT in our DFT code, at the one k-point (¼, ¼, ¼) and at the film's own fixed lattice. r²SCAN found the structures, with the middle of a smooth cutoff at 330 eV in the searches and then at 540 eV. HSE06, DD-PBE0 and HISS are single points at those structures, at 510 eV. DD-PBE0 has 1/ε∞ = 0.275 of exact exchange, by the film's calculated ε∞, and HISS is a double range-separated hybrid. An even number of electrons was relaxed without spin, and then tested for a lower magnetic state in r²SCAN, but not in the hybrids. \"HSE06, relaxed\" is no single point, but has each structure converged again in HSE06. At each charge DFT relaxed starting structures about the site. Where a first round of those gave a form of the wanted sort, with an even number of electrons, a learned potential proposed more. The lowest form of that sort was taken, which needn't be the lowest in the cell. Where hops were searched, it then settled, step by step, into any lower minimum that it reaches with its charge kept, either over less than 0.2 eV or, if that minimum is no hop away, by a way no higher than its lowest hop. The film wasn't annealed about it. Only the ion F⁻ was searched, between the film's atoms or in the place of an O that it pushes out. The first starts lay within about 3.5 Å of the chosen O, and were followed wherever they relaxed to. A hop moves the defect by over 1.5 Å, or changes which anions are bonded to each other. It keeps its charge all the way, and in r²SCAN has a barrier back of at least 0.15 eV. Ways on which the charge leaves for a band weren't aimed at, and don't count. A move of under 2.5 Å counts only if the ion both loses a metal and gains one. Changing places with an O was hardly searched. A hop may only cross the void that it's in, and leaving that can take several times as much, so the lowest doesn't show how mobile it is. A hop's barrier is r²SCAN's highest saddle over the start, with no zero-point energy or correction for images. Where it has several, those within 0.1 eV of that one were tested too, and some lower ones, as where its prefactor is large. Its rate adds the waiting time over any of them that lengthens the wait by a quarter or more in some method. An untested one may still be the slowest. A rate is along that one way, and counts no time in any minimum but the start. A hop's end may fall further. A single hop may be undone, so these aren't the activation energies of diffusion. Climbing-image nudged elastic bands (NEBs) ran towards the likeliest neighbouring minima. A saddle was sought at each hump, and any that converged was relaxed down both sides, until saddles, or NEBs with no hump, joined the two ends, or a few rounds had run. The lowest hops found are given, with each sort of end in turn. Rates are from harmonic transition-state theory with quantum modes and no thermal expansion, times Skodje and Truhlar's tunnelling factor for a parabolic barrier. A prefactor is one saddle's rate divided by exp(−barrier/kT), so it includes the zero-point energy, which the barrier leaves out. Every method's rate has r²SCAN's prefactor, in which any other mode within 15 cm⁻¹ of zero counts as 15. The modes are the whole cell's, at the lower cutoff. Structures and charges are r²SCAN's. A way that was still unjoined after a few rounds of NEBs was dropped, unless those put it under every joined hop, in which case more were run. In, Ga and Zn count as bonded to O, F or N within 2.65, 2.35 and 2.5 Å, and to Cl within 0.35 more. Two anions are bonded within 2.1 Å, or 2.3 with Cl. A metal's count of O leaves out an added O₂. Its bond to O is broken or made if it passes that length by 0.15 Å on both sides.", "film's_making": "The film is modelled by 8 cubic, periodic and stoichiometric cells of 180 atoms, with no surface and no hydrogen of their own. A learned potential cooled each from a melt, at 10 K/ps from 1,900 to 700 K, at no pressure. r²SCAN relaxed the cells to zero pressure, though a cube keeps a shear stress of about 1 GPa, and aged them: it put a vacancy (neutral, and +2) or a proton at each O, or a hydride beside each metal atom, relaxed, undid that and relaxed again, and kept any form that was over 0.04 eV lower with no O–O or metal–metal bond. A wider search can still find lower ones. A sputtered or ALD film isn't made so, and its structure may differ.", "known_errors": "At 14 sites of seven such defects in two compositions, r²SCAN's search was repeated with about twice the starts and paths. Two, of F and Cl in an O's place, found lower starts and hadn't ended. Of the others' 14 lowest barriers, eight stayed within 0.05 eV, and six fell, by 3 to 23%, so a lower hop is often missed. Converged again in cells four times as large, in r²SCAN at the lower cutoff, 13 barriers moved by 0.06 eV (root mean square; 4% of their mean), and one of them by about 20%. Another, which moves 26 atoms, didn't converge there. At the same structures, 94 r²SCAN barriers, none of them O₂'s, differed in VASP by 0.05 eV (root mean square; 4% of their mean), and the oxide ion's by 9%. Against the RPA at the same structures, 131 barriers of F, Cl, N₂ and the oxide ion differed by 8% in r²SCAN, 4% in HSE06, 5% in DD-PBE0 and 14% in HISS (root mean squares, over their mean of 1.3 eV). These defects' prefactors weren't tested, and nor was the harmonic approximation.", "lab_check": "We know of no measured barrier or rate that is surely this defect's, so these values are unchecked.", "cell": {"atoms": "In36 Ga36 O108", "side_Å": 13.21, "film's_density_g/cm³": 6.02}, "site": "cell 5, site 122, an O that was chosen at random, apart from its cell's others", "charges": [{"charge": "−1", "start": {"it_is": "a fluoride ion", "its_anions": [{"atom": "F", "its_metals_(and_how_many_O_each_has)": "Ga at 1.96 Å (5 O), Ga at 1.98 Å (4 O), In at 2.61 Å (5 O)", "Bader_charge_e": -0.81}]}, "search": "21 relaxations at neighbouring places, 24 NEBs and 26 saddles, some of which may be the same", "hops": [{"hop": "F moves to another place", "its_move_Å": 3.77, "its_metals": {"kept": "Ga", "lost": "InGa", "gained": "In2"}, "saddles_on_the_way": 1, "film's_change": {"furthest_move": "F by 3.77 Å", "move_over_0.5_Å": "1 F and 3 O", "bonds_broken": "2 In–O", "bonds_made": "1 In–O and 1 Ga–O"}, "saddle": {"its_unstable_mode_moves_most": "F", "its_anions": [{"atom": "F", "its_metals_(and_how_many_O_each_has)": "Ga at 2.02 Å (4 O), In at 2.14 Å (5 O), In at 2.39 Å (5 O)", "Bader_charge_e": -0.79}], "atoms_within_3.5_Å_of_the_moving_F_xyz": "F 0.00 0.00 0.00; Ga 0.83 1.01 1.54; In -1.16 1.24 -1.31; O 0.54 -0.81 2.17; In 1.73 -1.56 0.55; O 0.48 2.34 0.17; O 1.06 -1.71 -1.43; O -2.35 -0.51 -1.23; O 0.48 1.20 -2.62; In 2.08 -0.03 -2.22; O -2.46 -0.15 1.85; O 2.65 1.12 1.13; Ga -1.20 -1.32 2.63; Ga -3.33 -0.71 0.31", "imaginary_wavenumber_cm⁻¹": 48}, "end": {"it_is": "a fluoride ion", "its_anions": [{"atom": "F", "its_metals_(and_how_many_O_each_has)": "Ga at 2.05 Å (4 O), In at 2.09 Å (5 O), In at 2.19 Å (6 O)", "Bader_charge_e": -0.8}]}, "end_over_the_start_eV": {"r²SCAN": 0.2, "HSE06": 0.15, "DD-PBE0": 0.13, "HISS": 0.07, "HSE06, relaxed": 0.14}, "barrier_eV": {"r²SCAN": 1.0, "HSE06": 0.99, "DD-PBE0": 0.99, "HISS": 0.99, "HSE06, relaxed": 0.98}, "barrier's_range_across_methods": {"eV": 0.02, "percent_of_their_mean": 2}, "zero-point_change_eV": 0.02, "rates": {"100 °C": {"prefactor_THz": 0.5, "log10_of_the_rate_per_second": {"r²SCAN": -1.8, "HSE06": -1.6, "DD-PBE0": -1.6, "HISS": -1.7, "HSE06, relaxed": -1.6}, "range_in_decades": 0.3}, "250 °C": {"prefactor_THz": 0.54, "log10_of_the_rate_per_second": {"r²SCAN": 2.1, "HSE06": 2.2, "DD-PBE0": 2.2, "HISS": 2.2, "HSE06, relaxed": 2.3}, "range_in_decades": 0.2}, "400 °C": {"prefactor_THz": 0.55, "log10_of_the_rate_per_second": {"r²SCAN": 4.2, "HSE06": 4.4, "DD-PBE0": 4.4, "HISS": 4.3, "HSE06, relaxed": 4.4}, "range_in_decades": 0.1}}}, {"hop": "F moves to another place", "its_move_Å": 3.99, "its_metals": {"kept": "none", "lost": "InGa2", "gained": "InGa"}, "saddles_on_the_way": 2, "film's_change": {"furthest_move": "F by 3.99 Å", "move_over_0.5_Å": "1 F, 1 Ga, 1 In and 2 O", "bonds_broken": "1 In–O and 3 Ga–O", "bonds_made": "1 In–O and 2 Ga–O"}, "saddle": {"its_unstable_mode_moves_most": "F", "its_anions": [{"atom": "F", "its_metals_(and_how_many_O_each_has)": "Ga at 2.00 Å (4 O), In at 2.12 Å (5 O)", "Bader_charge_e": -0.79}], "atoms_within_3.5_Å_of_the_moving_F_xyz": "F 0.00 0.00 0.00; Ga -0.93 -1.74 0.32; In 1.45 -0.66 -1.39; O 0.11 -2.24 -1.14; O -0.35 -1.50 2.07; O 0.01 2.42 -1.12; O -1.16 1.19 2.11; O -2.56 -0.84 -0.06; O 2.68 0.46 -0.02; O 0.27 0.43 -2.94; In 1.84 2.41 -0.17; Ga -2.77 0.57 1.44; Ga -0.30 0.04 3.31; Ga -1.57 3.05 -0.25; Ga -0.91 1.89 -2.76", "imaginary_wavenumber_cm⁻¹": 29}, "end": {"it_is": "a fluoride ion", "its_anions": [{"atom": "F", "its_metals_(and_how_many_O_each_has)": "Ga at 1.94 Å (4 O), In at 2.47 Å (5 O)", "Bader_charge_e": -0.81}]}, "end_over_the_start_eV": {"r²SCAN": 0.44, "HSE06": 0.46, "DD-PBE0": 0.45, "HISS": 0.42, "HSE06, relaxed": 0.47}, "barrier_eV": {"r²SCAN": 1.02, "HSE06": 1.12, "DD-PBE0": 1.15, "HISS": 1.28, "HSE06, relaxed": 1.1}, "barrier's_range_across_methods": {"eV": 0.26, "percent_of_their_mean": 23}, "zero-point_change_eV": -0.01, "rates": {"100 °C": {"prefactor_THz": 3.9, "log10_of_the_rate_per_second": {"r²SCAN": -1.2, "HSE06": -2.5, "DD-PBE0": -2.9, "HISS": -4.7, "HSE06, relaxed": -2.2}, "range_in_decades": 3.5}, "250 °C": {"prefactor_THz": 3.8, "log10_of_the_rate_per_second": {"r²SCAN": 2.7, "HSE06": 1.8, "DD-PBE0": 1.5, "HISS": 0.2, "HSE06, relaxed": 2.0}, "range_in_decades": 2.5}, "400 °C": {"prefactor_THz": 3.7, "log10_of_the_rate_per_second": {"r²SCAN": 4.9, "HSE06": 4.2, "DD-PBE0": 4.0, "HISS": 3.0, "HSE06, relaxed": 4.3}, "range_in_decades": 2.0}}}], "barriers_of_the_other_hops_that_were_found,_in_r²SCAN_at_the_lower_cutoff_eV": [1.64, 1.66, 1.8, 2.14, 2.29, 2.7]}], "note_on_the_runs": "A run of rough relaxations has up to four, with the time of all and the steps of the longest.", "run_times": ["rough r²SCAN relaxations of a search, in our DFT code, 6 runs (181 atoms): 378 to 2,179 s each on 4 vCPUs (AMD EPYC, Intel Xeon).", "rough r²SCAN bands, with their saddles and descents, in our DFT code, 24 runs (181 atoms): 446 to 10,935 s each on 4 vCPUs (AMD EPYC, Intel Xeon).", "r²SCAN saddle search and single point, in our DFT code, 2 runs (181 atoms): 549 to 745 s each on 8 vCPUs (Intel Xeon).", "single points in HSE06, DD-PBE0, HISS, with the search for lower states, in our DFT code, 4 runs (181 atoms): 45 to 62 s each on one H100.", "HSE06 saddle search and single point, in our DFT code, 2 runs (181 atoms): 38 to 59 s each on one H100.", "r²SCAN relaxation and single point, in our DFT code, 2 runs (181 atoms): 225 to 432 s each on 8 vCPUs (AMD EPYC, Intel Xeon).", "HSE06 relaxation and single point, in our DFT code, 2 runs (181 atoms): 25 to 26 s each on one H100.", "the whole cell's rough r²SCAN force constants, by finite differences, in our DFT code, 3 runs (181 atoms): 246 to 264 s each on one H100."]}